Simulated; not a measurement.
{"formula": "Sr6ScRu2O12", "space_group": "C2/m", "property": "orbital make-up of the electronic states", "method": {"name": "r²SCAN, with Löwdin's projections of the states", "program": "our DFT code", "known_error": "In our tests on 61 crystals, our DFT code and VASP agreed within 0.05 eV on a centre and 1 point on a share nine times in ten, but another choice of orbitals often changes a share by 10 to 60% of itself, and typically moves a centre by 0.1 eV, or by 0.3 for an early metal's d and 0.7 for a metal's p."}, "notes": ["Our DFT code projects the states on free atoms' orbitals, made orthogonal by Löwdin's method, and our own script averages over energy, so counts and shares are approximate.", "A shell's centre is the mean energy of the middle 80% of its filled states, over all its element's atoms, and its marks are the means around their 10% and 90% points. Its count includes its share of the bonds, so a formally empty shell has one too.", "What a shell has below the lowest energy that is counted, as in the 2s bands of N, O and F, is left out, so its count can be short.", "Energies are from the Fermi level, and states are counted down to −12 eV. A shell may have gaps between its marks, so its centre is a mean and needn't be a level. Weight in a distant band can pull a mark far out, and the centre too.", "Densities of states are of both spins, and are converged to about 5%, except beside narrow peaks and in dips. Those at the Fermi level are averaged over about 0.1 eV, so beside a steep edge they take in its tail.", "The rest of the states lies in shells that aren't named, such as most elements' outer s, or in no orbital, as between the atoms. Most metals' empty p shells aren't projected on, so their neighbours' counts and shares take in part of that weight.", "The empty d shell of Sr is projected on for the shares, and not for the counts.", "The d shells of Sr and Sc are wide enough to take in part of the neighbours' states, so their weight in the filled states and at the Fermi level can be too high.", "The remaining notes are on the crystal's structure and ground state.", "Without a U, r²SCAN can turn an insulating oxide or halide with moments into a metal.", "r²SCAN can give a metal moments that are too large, or that the real one lacks, and can choose the wrong order."], "caution": "The crystal's structure or ground state is in some doubt; see the notes after the results.", "values": {"filled_shells": {"Sc 3d": {"electrons_per_atom": 1.3, "centre_eV": -4.13, "lower_mark_eV": -6.3, "upper_mark_eV": -2.6}, "Ru 4d": {"electrons_per_atom": 5.7, "centre_eV": -4.83, "lower_mark_eV": -7.3, "upper_mark_eV": -1.0}, "O 2p": {"electrons_per_atom": 5.1, "centre_eV": -3.7, "lower_mark_eV": -6.3, "upper_mark_eV": -2.0}}, "states_at_the_fermi_level_per_eV_per_atom": 0.25, "mean_states_per_eV_per_atom_in_ranges_from_the_fermi_level": {"−1.5 to 0 eV": 0.15, "−0.3 to 0 eV": 0.077, "0 to 0.3 eV": 0.31, "0 to 1.5 eV": 0.16}, "shares_at_the_fermi_level_percent": {"Ru 4d": 63, "O 2p": 29, "Sr 4d": 5, "Sc 3d": 1, "the rest": 2}, "states_at_the_fermi_level_per_eV_per_atom_of_its_element": {"Sr 4d": 0.046, "Sc 3d": 0.028, "Ru 4d": 1.62, "O 2p": 0.13}}, "structure": {"cell": {"a": 16.791, "b": 5.599, "c": 6.883, "beta": 113.98}, "sites": [["Sr", "4i", 0.118, 0, 0.7122], ["Sr", "4i", 0.2124, 0, 0.2888], ["Sr", "4i", 0.4508, 0, 0.7108], ["Sc", "2a", 0, 0, 0], ["Ru", "4i", 0.3328, 0, 0.0015], ["O", "4e", 0.25, 0.25, 0], ["O", "4i", 0.0587, 0, 0.3334], ["O", "4i", 0.2805, 0, 0.6835], ["O", "4i", 0.3839, 0, 0.3171], ["O", "8j", 0.0855, 0.2583, -0.0025]], "relaxed_in": "r²SCAN", "starting_structure": "a guess, made by putting other elements into another crystal's structure, and relaxing or resizing it with learned potentials"}, "ground_state": {"method": "r²SCAN", "program": "our DFT code", "energy_above_hull_meV_per_atom": 0, "magnetic_order": "ferromagnetic", "kind_of_order_is_decided_in_this_method": false}, "notes_on_the_results": {"notes": ["Within 1.5 eV of the Fermi level the density of states, per eV and atom and averaged over about 0.1 eV, is highest (0.53) at +0.65 eV. It stays above half of that from +0.53 to +0.78 eV. Unaveraged, it is under 0.002, as in a gap or a very light band, from about +0.82 to +1.27 eV.", "The remaining notes are on the crystal's structure and ground state.", "The magnetic order is undecided, since the lowest states are too close to rank with confidence.", "The ground state leaves out spin–orbit coupling, which is strong on Ru, and can change or remove the moments, and with them the order and any gap."]}, "run_times": {"this_property": ["Our DFT code, r²SCAN single point with density of states, 2 runs (21 atoms, 294 k-points, 1,859-point k-mesh for the density of states, spin-polarised): 8.0 to 10 min each on 16 vCPUs (AMD EPYC).", "Of these, the runs added for the analysis of the shells (methods run: r²SCAN) used 2.1 vCPU-hours.", "Of these, the runs added for the analysis of the Fermi level (methods run: r²SCAN) used 2.7 vCPU-hours.", "A calculation may also rest on runs that weren't added for it."]}}